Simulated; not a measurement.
{"property": "local vibrational modes of a defect", "host": "wurtzite ZnO", "formula": "ZnO", "defect": "C on a site of O", "symbol": "C_O", "charge": "-1", "space_group_of_the_host": "P6_3mc", "series": ["Local modes of an atom on a site of O in wurtzite ZnO", "Local modes of C_O in wurtzite ZnO, by charge", "Local modes of C_O(-1) across hosts"], "method": "Every value is calculated by DFT, and not measured, in the plane-wave PAW program VASP 6.6.1, and is in the meta-GGA r²SCAN unless it's under another method's name. The cell has 72 sites, on the lattice of r²SCAN in our DFT code, with one mean-value k-point, a cutoff of 500 eV and the PAW files C_GW_new, O_GW_new and Zn_GW. Its charge has a uniform background, and its forces no correction for that. Each run began with a rough one in PBEsol, from neutral atoms, whose mismatch in charge can set off a BRMIX warning there. The form and spin that it starts from were the lowest at this charge in HSE06, in a search of many sites, shapes and spins in our DFT code, in which this charge is stable for some Fermi levels. That leaves out states whose carrier spreads into the host's bands. Such a search misses a lower form in about 4% of cases. r²SCAN relaxed that start, and moved the light atom (C#1) by ±0.02 Å along three axes. The other force constants began as the perfect supercell's in r²SCAN, with guessed springs for new bonds. Those that a local mode needs were then calculated, by further moves along it, until at least 95% of it lay along calculated moves. That analysis is by our own code. To compare methods, the screened hybrid HSE06 and the GGAs PBEsol and RPBE were each set to relax the defect in that cell, and to move it there along the highest of those modes, up to three (only the highest of a degenerate set), allowing for a small change in their shape. As a check, r²SCAN did the same in a larger cell, of 140 sites. All keep that one lattice. Each method's own would change its values. There is no dispersion term, spin–orbit coupling, temperature or zero-point expansion of the lattice.", "lab_check": "For modes of heavier atoms, r²SCAN passed a check against 45 measured lines in semiconductors, with none in an oxide. It found no mode for one. Its harmonic values of the rest were 2.0% off on average and 9% at worst, and its changes between defects in one host were 8% off, with the right sign in 269 of the 270 that were over 3%. HSE06 was about 2% off, and PBEsol and RPBE 3 to 4% too low. Over both H and heavier atoms, 45 isotope shifts were 4.6% off. Most of the measured lines were read in abstracts, reviews and tables, and no mode in a gap of the host's bands was among them.", "known_error": "In 95 defects in oxides, nitrides and other crystals with wide gaps, a cell of about twice this size changed local modes by 0.5% on average and 2.6% at most, but for one that relaxed otherwise. A 2×2×2 k-mesh changed those of about 120 defects by 0.2% on average and 3% at most. Harder PAW files at 950 eV changed 115 defects' modes by 0.5% on average and 7% at most. Moving every atom changed three defects' by at most 0.2%. A mode near a band's edge can count as local in one cell and not in another, and one can be missed if it's weakly localised, above all in a gap, or if it lies mostly on a displaced neighbour. Under 1,000 cm⁻¹ HSE06's values, which come from its forces, are now and then rough. ", "definitions": "A local mode here lies outside the perfect crystal's phonon bands (over 1% above their top, or in a gap and 2.5% clear of them), and has at least 30% of its kinetic energy on the light atoms and their neighbours. The defect's other atoms may have modes of their own, which are given apart, and only where they were calculated and lie over 2% above the bands. The point group is that of the atoms within about 3 Å of the defect, to 0.05 Å. Modes that it makes degenerate are given as one, at their mean, since the cell's shape and its k-points can split them, and can lower the point group too. Wavenumbers are harmonic unless they're called anharmonic, and are for each element's commonest isotope. Whether a mode shows in infrared absorption or Raman scattering isn't calculated. A light atom's force constants and own wavenumbers are with every other atom held, along its three principal axes, and aren't lines of a spectrum. Its quartiles are those of the wavenumbers among which its kinetic energy along that axis is shared once all atoms move. Inside the host's bands these are rough, since they rest mostly on the perfect crystal's force constants, and are no sharp lines. A small v is a vacancy.", "notes": ["In the search this charge was not stable in r²SCAN, so it may not occur in equilibrium."], "structure_in_r²SCAN": {"shape": "One C lies on a 4-fold site of O, with 4 Zn at 1.94 to 1.96 Å.", "point_group": "Cs", "atoms_Å": {"C#1": "0.000 0.000 0.000", "Zn#2": "-1.648 0.832 0.584", "Zn#3": "1.670 0.818 0.579", "Zn#4": "0.021 0.073 -1.950", "Zn#5": "0.030 -1.821 0.723"}, "largest_force_left_eV/Å": 0.009}, "electrons_in_r²SCAN": {"net_spin_μB": 1, "moments_in_the_atoms'_spheres_μB": {"C#1": 0.35, "Zn#3": 0.06, "Zn#5": 0.07}, "least_gap_within_one_spin_at_the_k_point_eV": 0.94, "energies_of_other_net_spins_above_it_unrelaxed_eV": {"3 μB": 1.56}}, "top_of_the_host's_phonon_bands_in_r²SCAN": "584 cm⁻¹, from the force constants of a perfect cell of 140 sites. Those lack the long-range field of the longest longitudinal optical waves, which may lie higher, or in a gap. Without that field a gap among the optical bands can also close, and a mode in it then isn't listed.", "local_modes": [{"r²SCAN_wavenumber_cm⁻¹": 633, "degeneracy": 1, "lies": "8% above the host's phonon bands", "motion": "It mainly stretches Zn#2–C#1.", "shares_of_its_kinetic_energy": {"C#1": 0.82, "Zn#2": 0.05}, "moves_for_a_longest_of_1": {"C#1": "0.95 -0.23 -0.19", "Zn#2": "-0.09 0.05 0.03", "Zn#3": "-0.05 -0.03 -0.02"}, "changes_of_bonds_with_those_moves": {"C#1–Zn#2": 1.07, "C#1–Zn#3": -0.73, "C#1–Zn#4": -0.21, "C#1–Zn#5": -0.17}, "direction_of_C#1's_move": "79° from the c axis", "isotopes_in_r²SCAN": [{"change": "¹³C in place of ¹²C at C#1", "wavenumber_cm⁻¹": 613, "shift_cm⁻¹": -20.0}], "by_method_cm⁻¹": {"r²SCAN": 633, "HSE06": 635, "PBEsol": 630, "RPBE": 648, "r²SCAN in the larger cell": 629}, "methods'_range_as_%_of_their_mean": 2.9}, {"r²SCAN_wavenumber_cm⁻¹": 610, "degeneracy": 1, "lies": "4% above the host's phonon bands, but so near them that the longest longitudinal optical waves, which the cell lacks, may reach it", "motion": "It mainly stretches Zn#4–C#1.", "shares_of_its_kinetic_energy": {"C#1": 0.8, "Zn#4": 0.05}, "moves_for_a_longest_of_1": {"C#1": "0.13 -0.23 0.96", "Zn#4": "0.00 0.00 -0.11", "Zn#5": "0.00 0.05 -0.02"}, "changes_of_bonds_with_those_moves": {"C#1–Zn#3": -0.34, "C#1–Zn#4": 1.08, "C#1–Zn#5": -0.62}, "direction_of_C#1's_move": "15° from the c axis", "isotopes_in_r²SCAN": [{"change": "¹³C in place of ¹²C at C#1", "wavenumber_cm⁻¹": 591, "shift_cm⁻¹": -18.6}], "by_method_cm⁻¹": {"r²SCAN": 610, "HSE06": 608, "PBEsol": 600, "RPBE": 621, "r²SCAN in the larger cell": 616}, "methods'_range_as_%_of_their_mean": 3.5}, {"r²SCAN_wavenumber_cm⁻¹": 590, "degeneracy": 1, "lies": "1% above the host's phonon bands, but so near them that the longest longitudinal optical waves, which the cell lacks, may reach it", "shares_of_its_kinetic_energy": {"C#1": 0.68, "Zn#3": 0.02, "Zn#5": 0.02}, "moves_for_a_longest_of_1": {"C#1": "0.26 0.95 0.19", "Zn#3": "-0.07 -0.03 -0.02", "Zn#5": "0.00 -0.07 0.03"}, "changes_of_bonds_with_those_moves": {"C#1–Zn#2": -0.29, "C#1–Zn#3": -0.75, "C#1–Zn#4": 0.16, "C#1–Zn#5": 0.88}, "direction_of_C#1's_move": "79° from the c axis", "isotopes_in_r²SCAN": [{"change": "¹³C in place of ¹²C at C#1", "no_value": "It then mixes with other modes, or no longer counts as local."}], "by_method_cm⁻¹": {"r²SCAN": 590, "HSE06": 596, "PBEsol": 576, "RPBE": 593, "r²SCAN in the larger cell": 589}, "methods'_range_as_%_of_their_mean": 3.3}], "light_atoms_in_r²SCAN": [{"atom": "C#1", "neighbours_Å": {"Zn#2": 1.937, "Zn#3": 1.948, "Zn#4": 1.951, "Zn#5": 1.96}, "principal_axes": [{"axis": "-0.93 0.26 0.24", "force_constant_eV/Å²": 15.3, "own_wavenumber_cm⁻¹": 589, "quartiles_cm⁻¹": [630, 630, 630]}, {"axis": "0.19 -0.22 0.96", "force_constant_eV/Å²": 14.2, "own_wavenumber_cm⁻¹": 566, "quartiles_cm⁻¹": [610, 610, 610]}, {"axis": "0.31 0.94 0.15", "force_constant_eV/Å²": 12.9, "own_wavenumber_cm⁻¹": 542, "quartiles_cm⁻¹": [530, 590, 590]}]}], "bonds_by_method_Å": {"mean from C#1 to Zn#2, Zn#3, Zn#4 and Zn#5": {"r²SCAN": 1.949, "HSE06": 1.958, "PBEsol": 1.941, "RPBE": 1.938, "r²SCAN in the larger cell": 1.948}}, "host_crystal": {"primitive_cell_Å": ["3.2354 0.0000 0.0000", "-1.6177 2.8020 0.0000", "0.0000 0.0000 5.2115"], "supercell_matrices": {"72 sites": [[-1, -3, -1], [1, 3, -1], [3, 0, -1]]}}, "run_times": ["r²SCAN relaxation, force constants and local modes, in VASP, in the small cell (72 atoms): 4,715 s on 16 vCPUs (AMD EPYC).", "HSE06 relaxation and displacements, in VASP, in the small cell (72 atoms): 5,884 s on 32 vCPUs (AMD EPYC).", "PBEsol relaxation and displacements, in VASP, in the small cell (72 atoms): 1,336 s on 16 vCPUs (AMD EPYC).", "RPBE relaxation and displacements, in VASP, in the small cell (72 atoms): 962 s on 16 vCPUs (Intel Xeon).", "r²SCAN relaxation and displacements, in VASP, in the main cell (140 atoms): 4,458 s on 32 vCPUs (Intel Xeon).", "r²SCAN single point at another spin, in VASP, in the small cell (72 atoms): 230 s on 16 vCPUs (AMD EPYC)."]}